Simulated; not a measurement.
{"material": "amorphous Ge₃₃As₁₄Si₈Se₄₅", "family": "chalcogenide glasses", "design": {"Ge": 33, "As": 14, "Sb": 0, "Si": 8, "Ga": 0, "chalcogens": {"Se": 100}}, "nominal_atomic_percent": {"Ge": 33, "As": 14, "Si": 8, "Se": 45.0}, "method": "One small cell of this glass, which a learned potential quenched from the melt. r²SCAN-D3 in the DFT code relaxed the atoms without spin, in a cell whose volume the potential had set, and HSE06 was run on the result. A gap lies between a cell's highest filled and lowest empty levels at Γ. The gap without tail states leaves about four orbitals per hundred atoms out of each band. The formation energy is from the elements' crystals, with no correction. The quench is many orders of magnitude faster than any real melt's, and the glass has no hydrogen or pores, so a deposited film may be denser or lighter. This composition may crystallise or unmix when it is really melted. In tests r²SCAN-D3 lowered the potential's resting cells by 20 to 75 meV/atom, so the potential's structures are approximate.", "check_against_measurements": "None of these values has been checked against measurements.", "atoms_in_the_cell": {"As": 12, "Ge": 27, "Se": 37, "Si": 6}, "shows_crystalline_order": false, "formation_energy_ev_per_atom": -0.126, "r2scan_gap_ev": 0.483, "r2scan_gap_without_tail_states_ev": 1.331, "hse06_gap_ev": 0.727, "hse06_gap_without_tail_states_ev": 1.722, "relaxation": {"converged": true, "steps": 14, "energy_change_ev": -2.249, "largest_force_left_ev_per_angstrom": 0.067}, "structure_from_the_learned_potential": {"cubic_cell_side_angstrom": 13.145, "positions_angstrom": {"As": [[7.756, 8.525, 1.063], [5.338, 5.515, 8.819], [1.317, 3.691, 11.238], [0.947, 9.355, 5.281], [7.02, 3.2, 0.792], [2.948, 2.583, 6.943], [5.918, 4.057, 11.899], [8.507, 5.056, 6.855], [11.693, 8.845, 12.136], [0.225, 5.067, 13.02], [1.315, 5.435, 9.481], [4.929, 8.816, 4.169]], "Ge": [[3.147, 4.926, 7.838], [4.193, 10.923, 9.6], [1.252, 0.242, 11.434], [7.408, 9.163, 3.488], [6.854, 12.458, 0.79], [4.966, 9.827, 6.422], [4.991, 6.323, 4.826], [0.657, 9.182, 10.673], [4.702, 7.235, 10.534], [6.153, 10.094, 0.047], [11.515, 6.367, 11.571], [9.813, 9.772, 0.543], [5.444, 13.065, 8.267], [12.215, 7.737, 4.988], [3.577, 3.216, 12.354], [11.37, 4.635, 3.479], [10.219, 1.481, 5.0], [12.73, 1.747, 5.003], [8.769, 3.996, 4.593], [6.48, 6.528, 6.852], [12.954, 11.602, 5.744], [3.545, 10.323, 2.704], [2.225, 7.279, 10.817], [8.583, 11.362, 10.531], [10.601, 9.322, 9.919], [11.388, 1.82, 10.377], [5.855, 4.544, 2.738]], "Se": [[4.794, 12.151, 6.021], [2.777, 6.139, 5.793], [1.784, 6.85, 0.008], [9.771, 7.057, 9.284], [0.679, 12.688, 7.786], [3.321, 9.244, 8.057], [9.247, 3.091, 10.17], [3.804, 0.739, 12.066], [10.338, 12.077, 5.692], [0.579, 13.0, 3.967], [10.214, 12.931, 9.225], [2.174, 10.996, 11.221], [7.484, 11.705, 3.262], [12.275, 3.014, 8.312], [5.416, 6.256, 12.642], [4.018, 9.233, 0.65], [0.375, 3.528, 3.691], [10.75, 3.663, 1.26], [12.272, 5.916, 6.561], [3.81, 1.68, 8.945], [0.812, 0.061, 0.719], [10.165, 0.84, 2.649], [1.25, 9.759, 2.936], [7.295, 1.402, 7.374], [4.148, 12.708, 2.577], [6.582, 2.915, 4.382], [11.032, 10.253, 2.562], [12.663, 9.513, 8.609], [5.95, 9.451, 10.75], [12.09, 6.867, 2.792], [8.199, 5.911, 2.976], [7.029, 8.872, 7.196], [3.141, 2.996, 1.569], [9.282, 12.016, 12.906], [10.092, 8.578, 5.761], [6.881, 0.186, 10.73], [9.153, 6.202, 12.43]], "Si": [[2.927, 0.761, 1.058], [0.633, 1.748, 7.188], [8.808, 4.774, 1.022], [9.784, 11.917, 3.453], [10.187, 6.711, 7.048], [8.391, 1.196, 9.325]]}}, "structure_relaxed_by_dft": {"cubic_cell_side_angstrom": 13.145, "positions_angstrom": {"As": [[7.529, 8.447, 1.181], [5.361, 5.434, 8.776], [1.458, 3.457, 11.114], [0.856, 9.584, 5.234], [7.068, 3.028, 0.754], [2.795, 2.667, 6.928], [6.023, 3.859, 11.819], [8.479, 5.286, 6.835], [11.828, 8.43, 12.24], [0.38, 4.659, 12.991], [1.272, 5.337, 9.533], [5.027, 9.187, 4.309]], "Ge": [[3.082, 5.015, 7.851], [4.07, 11.05, 9.743], [1.296, 0.238, 11.236], [7.52, 9.421, 3.526], [6.964, 12.43, 0.399], [5.193, 10.049, 6.61], [4.756, 6.56, 4.699], [0.759, 9.004, 10.801], [4.743, 7.086, 10.522], [6.03, 9.988, 0.077], [11.617, 5.996, 11.617], [9.723, 9.49, 0.514], [5.773, 0.623, 8.263], [12.145, 7.924, 5.047], [3.678, 3.087, 12.334], [11.313, 4.74, 3.642], [10.187, 1.707, 4.713], [12.697, 1.938, 4.958], [8.683, 4.267, 4.624], [6.326, 6.615, 6.777], [12.812, 11.814, 5.549], [3.454, 10.331, 2.775], [2.283, 7.072, 10.874], [8.779, 10.852, 10.173], [10.757, 9.174, 10.101], [11.637, 1.131, 10.324], [5.857, 4.489, 2.52]], "Se": [[5.954, 12.316, 6.384], [2.663, 6.456, 5.979], [1.883, 6.501, 0.031], [9.697, 7.116, 9.321], [0.526, 12.71, 7.647], [3.288, 9.602, 7.951], [9.596, 2.39, 11.09], [3.83, 0.612, 12.146], [10.207, 12.376, 5.494], [0.551, 0.048, 3.896], [10.071, 12.7, 8.963], [2.158, 10.847, 11.365], [7.398, 11.905, 2.962], [12.007, 2.788, 8.504], [5.613, 6.113, 12.534], [3.925, 9.094, 0.831], [0.388, 3.833, 3.836], [10.896, 3.881, 1.385], [12.207, 6.074, 6.585], [3.641, 1.539, 8.866], [0.593, 0.184, 0.51], [10.22, 0.927, 2.334], [1.154, 9.713, 2.884], [7.51, 2.209, 7.82], [3.975, 12.711, 2.624], [6.582, 3.097, 4.446], [10.772, 10.204, 2.613], [12.764, 9.423, 8.78], [5.796, 9.312, 10.769], [11.945, 6.963, 2.896], [8.132, 5.904, 2.819], [7.053, 8.83, 7.455], [3.12, 2.88, 1.556], [9.243, 11.695, 12.589], [10.118, 8.851, 5.89], [6.656, 0.054, 10.424], [9.205, 5.98, 12.263]], "Si": [[2.73, 0.666, 1.036], [0.458, 1.83, 7.167], [8.824, 4.653, 0.93], [9.707, 12.092, 3.205], [10.136, 6.919, 7.102], [8.496, 1.152, 9.592]]}}, "run_times": ["a learned potential's quench at 0.5 K/ps in LAMMPS, 4 melts to a run, 4 runs (400 atoms): 4,692 to 4,844 s each on 4 vCPUs (Intel Xeon).", "a learned potential's quench of 6 small cells in LAMMPS (82 atoms): 231 s on 4 vCPUs (AMD EPYC).", "r²SCAN-D3 relaxation, 6 runs (77 to 83 atoms): 86 to 623 s each on 16 vCPUs (AMD EPYC, Intel Xeon).", "r²SCAN-D3 single point, 6 runs (77 to 83 atoms): 9 to 23 s each on 16 vCPUs (AMD EPYC, Intel Xeon).", "HSE06 single point, 6 runs (77 to 83 atoms): 21 to 58 s each on 16 vCPUs (AMD EPYC, Intel Xeon)."]}